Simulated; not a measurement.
{"material": "I4₁/amd ZrSiO₄(100) on C2/c Y₂SiO₅(10-1)", "family": "junctions of semiconductors and insulators", "design": {"substrate": "Y2SiO5", "film": "ZrSiO4", "fit": 1}, "method": "One abrupt interface between two stoichiometric slabs in vacuum, at 0 K, with the film strained to the substrate. Indices are on the axes of each space group's standard setting. Each crystal was relaxed beforehand in r²SCAN+rVV10 in VASP. The learned potential PET-MAD ranked its faces and endings, and with D3 chose the arrangement, and but for magnetic metals and some other magnets set the film's thinning and inner displacements and each slab's far face, which DFT holds as they are. r²SCAN+rVV10 in our DFT code (PAW, 480 eV, dipole correction) relaxed up to 6 Å on each side of the interface, and the same atoms of each slab alone, for up to three pairs of endings. The values are those of the pair with the highest work of separation less the cost of its two cuts, which is the potential's less what the bare slabs gain in DFT. Band edges are those of the unstrained bulk crystals in HSE06, plus any spin–orbit shift from r²SCAN in VASP, lined up by the atoms' potentials in each slab's middle, and followed to the interface along any field there.", "check_against_measurements": {"summary": "The valence offsets were compared with published measurements on 103 pairs, whatever face was measured, and the conduction offsets on 40, many of them derived from measured gaps. They were 0.91 and 0.93 eV off (root mean square). Half of the valence offsets were within 0.38 eV, but 19 missed by over 1 eV, and the worst by 3.9 eV. Sorted afterwards, those with a face that is said to be made neutral by a partly filled plane, or with a warning of a field, did no better than predicting no change, and those with a gap of over 6 eV were about 1.2 eV off. The work and the dipole are unchecked. About a fifth of the library was added after this comparison: most of its magnets, ordered alloys and semimetals, every crystal of over 24 atoms, and those with Pr, Nd or a noble gas.", "properties": {"valence offset": {"bar": "missed, with a mean error in a change of 0.92 eV, against a bar of 0.35 and 1.76 for predicting no change", "least_change_taken_as_resolved": "0.95 eV"}, "conduction offset": {"bar": "missed, with a mean error in a change of 0.70 eV, against a bar of 0.35 and 1.42 for predicting no change", "least_change_taken_as_resolved": "0.95 eV"}}}, "known_limit": "Our DFT code often warns that a k-mesh, which is shifted off Γ, lacks the crystal's symmetry. For 107 bulk crystals with that warning, the HSE06 gaps were within 0.1 eV of VASP's. Its effect on the slabs is untested.", "warnings": ["Only those faces of Y₂SiO₅ that have small cells were tried, so it may have one of lower energy.", "Nothing tests how far the two crystals would react in time, or whether this interface could be grown. Other faces, endings or oxygen contents can give very different values."], "substrate": {"formula": "Y2SiO5", "space_group": "C2/c", "lattice_lengths_A": [14.412, 6.704, 10.377], "face": "(10-1)", "cells_in_the_ending": 1, "outer_planes_before_relaxing": "O₂, Y₂O₂ at 0.4 Å, Si₂O₂ at 1.2 Å, Y₂O₂ at 1.8 Å", "on_the_relaxed_bare_face": "each element's outermost atom lies at a depth of 0.0 Å for O, 0.6 Å for Y and 1.1 Å for Si", "hse06_gap_eV": 6.56, "r2scan_rvv10_gap_without_spin_orbit_coupling_eV": 5.42, "spin_orbit_coupling_included": true, "bare_ionisation_energy_eV": 7.17, "bare_electron_affinity_eV": 0.61}, "film": {"formula": "ZrSiO4", "space_group": "I4_1/amd", "lattice_lengths_A": [6.605, 6.605, 5.99], "face": "(100)", "cells_in_the_ending": 1, "outer_planes_before_relaxing": "O₂, Zr₂Si₂O₄ at 1.2 Å, O₂ at 2.4 Å", "on_the_relaxed_bare_face": "each element's outermost atom lies at a depth of 0.0 Å for O, 1.0 Å for Si and 1.2 Å for Zr", "note": "The lattice lengths are the unstrained crystal's, and the bare levels the strained film's.", "hse06_gap_eV": 6.49, "r2scan_rvv10_gap_without_spin_orbit_coupling_eV": 5.27, "spin_orbit_coupling_included": true, "bare_ionisation_energy_eV": 8.86, "bare_electron_affinity_eV": 2.37}, "fit": "2 cells of ZrSiO₄(100) on 1 of Y₂SiO₅(10-1), with [010] along [010], in 83.7 Å² and 272 atoms; the film is strained by +4.2% and +1.5% in the plane and −1.6% along its normal", "values": {"valence_offset_eV": -0.19, "conduction_offset_eV": -0.26, "work_of_separation_J_per_m2": 1.71, "shortest_distance_across_A": 2.14, "interface_dipole_eV": 1.49, "alignment": "staggered (type II), with the lower conduction edge in ZrSiO₄ and the higher valence edge in Y₂SiO₅"}, "standard_errors": {}, "definitions": {"valence_offset_eV": "The film's valence edge less the substrate's.", "conduction_offset_eV": "The film's conduction edge less the substrate's.", "work_of_separation_J_per_m2": "The energy to part the interface into two relaxed slabs, with the film still strained.", "shortest_distance_across_A": "The shortest distance between an atom of the substrate and one of the film.", "interface_dipole_eV": "How far joining raises the film's levels against the substrate's, from where a common vacuum level puts them."}, "search": ["the learned potential PET-MAD, with D3's dispersion, relaxed 32 placings of 2 pairs of endings, and has a work of separation of 1.76 J/m² for this one", "Y₂SiO₅ ends, before relaxing and in one cell of its face, in O₂, Y₂O₂ at 0.4 Å, Si₂O₂ at 1.2 Å, Y₂O₂ at 1.8 Å", "ZrSiO₄ ends, before relaxing and in one cell of its face, in O₂, Zr₂Si₂O₄ at 1.2 Å, O₂ at 2.4 Å"], "other_endings": ["in the same DFT with Y₂SiO₅ ending in O₄, Y₂ at 0.4 Å, Si₂O₂ at 1.0 Å, Y₂O₂ at 1.7 Å, which ranks 0.48 J/m² behind: valence offset −0.93 eV, conduction offset −1.00 eV, dipole −0.25 eV and work of separation 1.10 J/m², with a bare ionisation energy of 8.18 eV for Y₂SiO₅ and Zr–O nearest across (its joined cell's furthest atom, of O, moved 1.35 Å; less sure, for a rearranged joined cell)"], "bonding": "shortest distance across 2.14 Å (Zr–O, the film's atom first); contacts within 1.17 times their covalent radii and 0.7 Å of both atoms' shortest: Zr–O 4.8 per nm² at 2.14–2.18 Å, O–Y 4.8 per nm² at 2.23–2.73 Å", "structure": {"cell_A": [[6.704, 0.0, 0.0], [0.0, 12.488, 0.0], [0.0, 0.0, 53.76]], "symbols": "O O O O Y Y Si Si O O Y Y O O O O O O O O Y Y O O Si Si Y Y O O O O O O O O Y Y Si Si O O Y Y O O O O O O O O Y Y O O Si Si Y Y O O O O O O O O Y Y Si Si O O Y Y O O O O O O O O Y Y O O Si Si Y Y O O O O O O O O Y Y Si Si O O Y Y O O O O O O O O Y Y O O Si Si Y Y O O O O O O Zr Zr Si Si O O O O O O O O Zr Zr Si Si O O O O O O O O Zr Zr Si Si O O O O O O O O Zr Zr Si Si O O O O O O O O Zr Zr Si Si O O O O O O O O Zr Zr Si Si O O O O O O O O Zr Zr Si Si O O O O O O O O Zr Zr Si Si O O O O O O O O Zr Zr Si Si O O O O O O O O Zr Zr Si Si O O O O O O O O Zr Zr Si Si O O O O O O O O Zr Zr Si Si O O O O O O", "substrate_atoms": 128, "positions_from_the_learned_potential_A": [[6.11, 12.44, 7.26], [3.95, 6.2, 7.25], [1.37, 5.32, 7.69], [1.98, 11.56, 7.69], [4.15, 11.78, 7.84], [5.9, 5.54, 7.84], [2.78, 5.9, 8.32], [0.57, 12.14, 8.32], [6.0, 3.56, 8.45], [4.06, 9.8, 8.45], [1.89, 9.42, 8.95], [1.46, 3.18, 8.95], [3.22, 4.62, 9.26], [0.14, 10.86, 9.27], [2.46, 7.21, 9.26], [0.9, 0.96, 9.26], [4.38, 12.09, 9.98], [5.68, 5.85, 9.98], [3.31, 2.07, 10.1], [0.04, 8.31, 10.1], [5.1, 9.9, 10.37], [4.96, 3.65, 10.37], [0.61, 3.32, 10.88], [2.74, 9.56, 10.89], [3.93, 0.82, 10.93], [6.12, 7.07, 10.93], [2.55, 7.39, 11.55], [0.8, 1.15, 11.55], [5.23, 1.47, 11.69], [4.82, 7.71, 11.69], [0.48, 6.57, 12.05], [2.87, 0.33, 12.05], [2.92, 5.27, 12.29], [0.43, 11.52, 12.29], [4.77, 10.41, 12.69], [5.29, 4.16, 12.69], [0.85, 4.43, 12.76], [2.5, 10.67, 12.76], [6.09, 11.03, 13.43], [3.96, 4.79, 13.43], [2.7, 8.52, 13.51], [0.65, 2.27, 13.51], [5.06, 1.94, 13.99], [4.99, 8.19, 13.99], [0.01, 9.72, 14.18], [3.34, 3.47, 14.18], [5.72, 12.25, 14.43], [4.33, 6.0, 14.43], [0.98, 4.72, 15.01], [2.37, 10.96, 15.01], [6.7, 7.25, 15.27], [3.36, 1.0, 15.27], [1.64, 2.53, 15.46], [1.71, 8.78, 15.46], [4.0, 8.45, 15.94], [6.06, 2.2, 15.94], [0.61, 5.93, 16.01], [2.74, 12.18, 16.01], [5.86, 0.05, 16.68], [4.2, 6.29, 16.68], [1.94, 6.56, 16.75], [1.41, 0.31, 16.75], [3.79, 11.69, 17.15], [6.27, 5.44, 17.15], [6.27, 10.4, 17.35], [3.79, 4.16, 17.35], [1.41, 3.05, 17.76], [1.94, 9.29, 17.76], [4.2, 9.55, 17.83], [5.86, 3.31, 17.83], [2.74, 3.67, 18.5], [0.61, 9.91, 18.5], [6.06, 1.16, 18.57], [4.0, 7.4, 18.57], [1.71, 7.07, 19.05], [1.64, 0.82, 19.05], [3.36, 2.36, 19.24], [6.7, 8.6, 19.24], [2.37, 4.89, 19.49], [0.98, 11.13, 19.49], [4.33, 9.84, 20.08], [5.72, 3.6, 20.08], [3.34, 12.37, 20.33], [0.01, 6.13, 20.33], [4.99, 7.66, 20.52], [5.06, 1.41, 20.52], [0.65, 1.08, 21.0], [2.7, 7.33, 21.0], [3.96, 11.06, 21.07], [6.09, 4.81, 21.07], [2.52, 5.19, 21.77], [0.83, 11.43, 21.77], [5.29, 11.65, 21.83], [4.77, 5.41, 21.83], [0.46, 4.31, 22.18], [2.89, 10.55, 22.18], [2.87, 2.94, 22.45], [0.49, 9.18, 22.45], [4.84, 8.01, 22.81], [5.22, 1.77, 22.81], [0.78, 2.22, 22.94], [2.57, 8.46, 22.94], [6.06, 8.78, 23.53], [3.99, 2.54, 23.53], [2.63, 6.37, 23.62], [0.72, 0.13, 23.62], [5.13, 12.22, 24.26], [4.93, 5.98, 24.26], [6.61, 7.8, 24.73], [3.45, 1.56, 24.73], [5.53, 10.06, 24.32], [4.53, 3.81, 24.32], [0.8, 2.53, 25.32], [2.56, 8.77, 25.32], [0.1, 5.11, 25.18], [3.25, 11.35, 25.18], [1.57, 0.29, 25.71], [1.78, 6.53, 25.72], [3.7, 5.61, 25.97], [6.36, 11.85, 25.97], [0.25, 3.82, 26.15], [3.1, 10.07, 26.15], [6.49, 9.77, 26.35], [3.56, 3.52, 26.35], [1.53, 4.31, 27.1], [1.82, 10.56, 27.1], [4.43, 9.86, 27.08], [5.63, 3.61, 27.07], [5.02, 3.59, 46.51], [1.68, 4.52, 46.51], [1.67, 0.0, 45.33], [5.03, 1.86, 45.33], [5.03, 11.08, 45.48], [1.67, 3.27, 45.47], [3.82, 12.22, 45.5], [2.88, 2.13, 45.49], [6.24, 12.22, 45.5], [0.46, 2.14, 45.49], [1.67, 4.32, 44.14], [5.03, 3.8, 44.14], [1.67, 0.57, 43.33], [5.03, 1.3, 43.33], [5.03, 3.28, 42.12], [1.67, 11.07, 42.12], [1.67, 1.72, 42.13], [5.03, 0.15, 42.13], [0.44, 2.8, 42.12], [6.26, 11.55, 42.12], [2.91, 2.81, 42.12], [3.79, 11.55, 42.12], [5.03, 1.26, 40.92], [1.67, 0.61, 40.92], [5.02, 3.73, 40.08], [1.68, 4.38, 40.08], [1.68, 0.14, 38.87], [5.02, 1.73, 38.87], [5.03, 11.1, 38.87], [1.67, 3.26, 38.87], [3.8, 12.19, 38.87], [2.9, 2.17, 38.87], [6.26, 12.19, 38.87], [0.44, 2.17, 38.87], [1.67, 4.38, 37.67], [5.03, 3.73, 37.67], [1.67, 0.61, 36.83], [5.03, 1.26, 36.82], [5.03, 3.27, 35.62], [1.67, 11.09, 35.62], [1.68, 1.73, 35.62], [5.03, 0.14, 35.62], [0.45, 2.82, 35.62], [6.25, 11.54, 35.62], [2.91, 2.82, 35.62], [3.79, 11.54, 35.62], [5.03, 1.26, 34.42], [1.67, 0.61, 34.42], [5.02, 3.73, 33.57], [1.68, 4.38, 33.57], [1.68, 0.15, 32.38], [5.03, 1.72, 32.38], [5.03, 11.09, 32.37], [1.69, 3.27, 32.37], [3.8, 12.18, 32.37], [2.92, 2.18, 32.36], [6.26, 12.18, 32.38], [0.46, 2.18, 32.36], [1.72, 4.4, 31.17], [5.03, 3.72, 31.17], [1.76, 0.65, 30.32], [5.1, 1.21, 30.35], [5.21, 3.13, 29.17], [1.68, 11.19, 29.15], [1.79, 1.77, 29.11], [5.02, 0.14, 29.05], [0.57, 2.84, 29.24], [6.26, 11.55, 28.99], [3.0, 2.89, 28.94], [3.78, 11.54, 29.15], [4.95, 1.33, 27.96], [1.75, 0.72, 27.88], [5.02, 9.83, 46.51], [1.68, 10.76, 46.51], [1.67, 6.25, 45.33], [5.03, 8.1, 45.33], [5.03, 4.84, 45.48], [1.67, 9.52, 45.47], [3.82, 5.98, 45.5], [2.88, 8.38, 45.49], [6.24, 5.98, 45.5], [0.46, 8.38, 45.49], [1.67, 10.56, 44.14], [5.03, 10.04, 44.14], [1.67, 6.82, 43.33], [5.03, 7.54, 43.33], [5.03, 9.53, 42.12], [1.67, 4.83, 42.12], [1.67, 7.96, 42.13], [5.03, 6.39, 42.13], [0.44, 9.05, 42.12], [6.26, 5.31, 42.12], [2.91, 9.05, 42.12], [3.79, 5.31, 42.12], [5.03, 7.5, 40.92], [1.67, 6.86, 40.92], [5.02, 9.98, 40.08], [1.68, 10.62, 40.08], [1.68, 6.39, 38.87], [5.02, 7.97, 38.87], [5.03, 4.86, 38.87], [1.67, 9.5, 38.87], [3.8, 5.94, 38.87], [2.9, 8.42, 38.87], [6.26, 5.94, 38.87], [0.44, 8.41, 38.87], [1.67, 10.63, 37.67], [5.03, 9.98, 37.67], [1.67, 6.86, 36.83], [5.03, 7.5, 36.82], [5.03, 9.51, 35.62], [1.67, 4.85, 35.62], [1.68, 7.98, 35.62], [5.03, 6.38, 35.62], [0.45, 9.06, 35.62], [6.25, 5.3, 35.62], [2.91, 9.07, 35.62], [3.79, 5.29, 35.62], [5.03, 7.5, 34.42], [1.67, 6.86, 34.42], [5.02, 9.98, 33.57], [1.68, 10.62, 33.57], [1.67, 6.39, 32.38], [5.02, 7.96, 32.38], [5.03, 4.85, 32.37], [1.66, 9.51, 32.37], [3.79, 5.94, 32.37], [2.89, 8.42, 32.36], [6.26, 5.93, 32.37], [0.43, 8.42, 32.36], [1.63, 10.65, 31.17], [5.02, 9.96, 31.17], [1.59, 6.89, 30.32], [4.95, 7.46, 30.35], [4.85, 9.37, 29.17], [1.67, 4.94, 29.15], [1.56, 8.02, 29.11], [5.03, 6.39, 29.06], [0.35, 9.13, 28.93], [6.27, 5.3, 29.16], [2.79, 9.09, 29.25], [3.79, 5.3, 28.99], [5.1, 7.57, 27.96], [1.6, 6.97, 27.88]], "relaxed_positions_A": [[6.11, 12.44, 7.26], [3.95, 6.2, 7.25], [1.37, 5.32, 7.69], [1.98, 11.56, 7.69], [4.15, 11.78, 7.84], [5.9, 5.54, 7.84], [2.78, 5.9, 8.32], [0.57, 12.14, 8.32], [6.0, 3.56, 8.45], [4.06, 9.8, 8.45], [1.89, 9.42, 8.95], [1.46, 3.18, 8.95], [3.22, 4.62, 9.26], [0.14, 10.86, 9.27], [2.46, 7.21, 9.26], [0.9, 0.96, 9.26], [4.38, 12.09, 9.98], [5.68, 5.85, 9.98], [3.31, 2.07, 10.1], [0.04, 8.31, 10.1], [5.1, 9.9, 10.37], [4.96, 3.65, 10.37], [0.61, 3.32, 10.88], [2.74, 9.56, 10.89], [3.93, 0.82, 10.93], [6.12, 7.07, 10.93], [2.55, 7.39, 11.55], [0.8, 1.15, 11.55], [5.23, 1.47, 11.69], [4.82, 7.71, 11.69], [0.48, 6.57, 12.05], [2.87, 0.33, 12.05], [2.92, 5.27, 12.29], [0.43, 11.52, 12.29], [4.77, 10.41, 12.69], [5.29, 4.16, 12.69], [0.85, 4.43, 12.76], [2.5, 10.67, 12.76], [6.09, 11.03, 13.43], [3.96, 4.79, 13.43], [2.7, 8.52, 13.51], [0.65, 2.27, 13.51], [5.06, 1.94, 13.99], [4.99, 8.19, 13.99], [0.01, 9.72, 14.18], [3.34, 3.47, 14.18], [5.72, 12.25, 14.43], [4.33, 6.0, 14.43], [0.98, 4.72, 15.01], [2.37, 10.96, 15.01], [6.7, 7.25, 15.27], [3.36, 1.0, 15.27], [1.64, 2.53, 15.46], [1.71, 8.78, 15.46], [4.0, 8.45, 15.94], [6.06, 2.2, 15.94], [0.61, 5.93, 16.01], [2.74, 12.18, 16.01], [5.86, 0.05, 16.68], [4.2, 6.29, 16.68], [1.94, 6.56, 16.75], [1.41, 0.31, 16.75], [3.79, 11.69, 17.15], [6.27, 5.44, 17.15], [6.27, 10.4, 17.35], [3.79, 4.16, 17.35], [1.41, 3.05, 17.76], [1.94, 9.29, 17.76], [4.2, 9.55, 17.83], [5.86, 3.31, 17.83], [2.74, 3.67, 18.5], [0.61, 9.91, 18.5], [6.06, 1.16, 18.57], [4.0, 7.4, 18.57], [1.71, 7.07, 19.05], [1.64, 0.82, 19.05], [3.36, 2.36, 19.24], [6.7, 8.6, 19.24], [2.37, 4.89, 19.49], [0.98, 11.13, 19.49], [4.33, 9.84, 20.08], [5.72, 3.6, 20.08], [3.34, 12.37, 20.33], [0.01, 6.13, 20.33], [4.99, 7.66, 20.52], [5.06, 1.41, 20.52], [0.65, 1.08, 21.0], [2.7, 7.33, 21.0], [3.96, 11.06, 21.07], [6.09, 4.81, 21.07], [2.52, 5.18, 21.75], [0.83, 11.43, 21.75], [5.29, 11.66, 21.84], [4.77, 5.41, 21.84], [0.47, 4.3, 22.18], [2.89, 10.55, 22.18], [2.88, 2.94, 22.43], [0.47, 9.18, 22.43], [4.82, 8.01, 22.82], [5.23, 1.76, 22.82], [0.8, 2.21, 22.92], [2.56, 8.45, 22.92], [6.06, 8.79, 23.52], [4.0, 2.54, 23.52], [2.63, 6.36, 23.62], [0.72, 0.12, 23.62], [5.14, 12.22, 24.25], [4.92, 5.98, 24.25], [6.62, 7.82, 24.72], [3.43, 1.58, 24.72], [5.53, 10.06, 24.32], [4.53, 3.82, 24.32], [0.78, 2.54, 25.31], [2.57, 8.78, 25.31], [0.08, 5.13, 25.2], [3.27, 11.38, 25.2], [1.57, 0.3, 25.7], [1.78, 6.55, 25.7], [3.69, 5.6, 25.97], [6.37, 11.85, 25.97], [0.23, 3.83, 26.15], [3.12, 10.07, 26.15], [6.51, 9.76, 26.33], [3.54, 3.52, 26.33], [1.52, 4.3, 27.1], [1.84, 10.54, 27.1], [4.44, 9.86, 27.07], [5.61, 3.62, 27.07], [5.02, 3.59, 46.5], [1.68, 4.52, 46.5], [1.67, 0.0, 45.32], [5.03, 1.86, 45.32], [5.03, 11.08, 45.47], [1.67, 3.27, 45.47], [3.82, 12.22, 45.49], [2.88, 2.13, 45.48], [6.24, 12.22, 45.49], [0.46, 2.14, 45.49], [1.67, 4.32, 44.13], [5.03, 3.8, 44.13], [1.67, 0.57, 43.32], [5.03, 1.3, 43.32], [5.03, 3.28, 42.11], [1.67, 11.07, 42.11], [1.67, 1.72, 42.12], [5.03, 0.15, 42.12], [0.44, 2.81, 42.11], [6.26, 11.55, 42.11], [2.91, 2.81, 42.12], [3.79, 11.55, 42.12], [5.03, 1.26, 40.91], [1.68, 0.61, 40.91], [5.02, 3.74, 40.07], [1.68, 4.38, 40.07], [1.68, 0.14, 38.86], [5.02, 1.73, 38.86], [5.03, 11.1, 38.86], [1.67, 3.26, 38.86], [3.8, 12.19, 38.86], [2.9, 2.17, 38.86], [6.26, 12.19, 38.87], [0.44, 2.17, 38.87], [1.67, 4.38, 37.66], [5.03, 3.73, 37.66], [1.67, 0.61, 36.82], [5.03, 1.26, 36.82], [5.03, 3.27, 35.61], [1.67, 11.09, 35.61], [1.68, 1.73, 35.61], [5.03, 0.14, 35.61], [0.45, 2.82, 35.61], [6.25, 11.54, 35.61], [2.91, 2.82, 35.62], [3.79, 11.54, 35.62], [5.03, 1.26, 34.41], [1.68, 0.61, 34.41], [5.02, 3.74, 33.57], [1.68, 4.38, 33.57], [1.68, 0.15, 32.37], [5.03, 1.72, 32.37], [5.03, 11.09, 32.36], [1.69, 3.27, 32.36], [3.79, 12.18, 32.36], [2.92, 2.18, 32.36], [6.27, 12.17, 32.37], [0.46, 2.18, 32.36], [1.72, 4.4, 31.16], [5.03, 3.71, 31.16], [1.78, 0.66, 30.32], [5.1, 1.21, 30.35], [5.21, 3.11, 29.15], [1.68, 11.2, 29.14], [1.8, 1.77, 29.1], [5.03, 0.14, 29.04], [0.56, 2.83, 29.24], [6.3, 11.57, 28.99], [3.01, 2.9, 28.94], [3.79, 11.54, 29.15], [4.95, 1.32, 27.95], [1.77, 0.72, 27.88], [5.02, 9.83, 46.5], [1.68, 10.76, 46.5], [1.67, 6.25, 45.32], [5.03, 8.1, 45.32], [5.03, 4.84, 45.47], [1.67, 9.52, 45.47], [3.82, 5.98, 45.49], [2.88, 8.38, 45.48], [6.24, 5.98, 45.49], [0.46, 8.38, 45.49], [1.67, 10.56, 44.13], [5.03, 10.04, 44.13], [1.67, 6.82, 43.32], [5.03, 7.54, 43.32], [5.03, 9.53, 42.11], [1.67, 4.83, 42.11], [1.67, 7.97, 42.12], [5.03, 6.39, 42.12], [0.44, 9.05, 42.11], [6.26, 5.31, 42.11], [2.91, 9.05, 42.12], [3.79, 5.31, 42.12], [5.03, 7.5, 40.91], [1.68, 6.86, 40.91], [5.02, 9.98, 40.07], [1.68, 10.62, 40.07], [1.68, 6.39, 38.86], [5.02, 7.97, 38.86], [5.03, 4.86, 38.86], [1.67, 9.5, 38.86], [3.8, 5.94, 38.86], [2.9, 8.42, 38.86], [6.26, 5.94, 38.87], [0.44, 8.41, 38.87], [1.67, 10.63, 37.66], [5.03, 9.98, 37.66], [1.67, 6.86, 36.82], [5.03, 7.5, 36.82], [5.03, 9.51, 35.61], [1.67, 4.85, 35.61], [1.68, 7.98, 35.61], [5.03, 6.38, 35.61], [0.45, 9.06, 35.61], [6.25, 5.3, 35.61], [2.91, 9.07, 35.62], [3.79, 5.29, 35.62], [5.03, 7.5, 34.41], [1.68, 6.86, 34.41], [5.02, 9.98, 33.57], [1.68, 10.62, 33.57], [1.67, 6.39, 32.37], [5.02, 7.97, 32.37], [5.03, 4.85, 32.36], [1.66, 9.51, 32.36], [3.79, 5.93, 32.37], [2.89, 8.42, 32.36], [6.26, 5.93, 32.37], [0.43, 8.43, 32.36], [1.63, 10.65, 31.16], [5.03, 9.96, 31.16], [1.57, 6.9, 30.32], [4.96, 7.45, 30.35], [4.84, 9.36, 29.15], [1.67, 4.95, 29.14], [1.55, 8.02, 29.1], [5.02, 6.38, 29.05], [0.34, 9.14, 28.94], [6.26, 5.29, 29.15], [2.79, 9.07, 29.24], [3.76, 5.33, 28.99], [5.11, 7.57, 27.95], [1.58, 6.97, 27.88]], "largest_force_eV_per_A": 0.069}, "notes_on_the_results": {"warnings": ["In the slab of ZrSiO₄, the elements' potentials have shifted from the bulk's by amounts that differ by 0.30 eV, and their mean places its edges."]}, "run_times": ["structure search with the learned potential PET-MAD and D3 (272 atoms): 1,137 s on 16 vCPUs (AMD EPYC).", "r²SCAN+rVV10 potentials and edges of a bulk crystal in our DFT code, 2 runs (12 to 32 atoms): 5 to 22 s each on 16 vCPUs (AMD EPYC, Intel Xeon).", "HSE06 band edges of a bulk crystal in our DFT code (32 atoms): 7 s on 60 vCPUs (AMD EPYC).", "HSE06 band edges of a bulk crystal in our DFT code (12 atoms): 9 s on 16 vCPUs (AMD EPYC).", "r²SCAN+rVV10 relaxation of a slab in our DFT code, 5 runs (128 to 272 atoms): 120 to 1,308 s each on 16 vCPUs (AMD EPYC, Intel Xeon).", "r²SCAN+rVV10 single point of a slab in our DFT code, 5 runs (128 to 272 atoms): 65 to 283 s each on 16 vCPUs (AMD EPYC)."]}